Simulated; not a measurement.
{"series": "Wet etching of [BF₃–OSiH₃]⁻, with 3 further water molecules", "what_changes": "the etchant", "about": "These values are gathered from the members' own records, and the series may have further members that aren't given here. A pair of members is compared in the methods that have both. The methods disagree on it if two put it in opposite orders, each by more than any stated margin, and it's otherwise too close to tell if one is within that margin. Signs are counted likewise. A percentage is null where the mean size is within the margin. Agreement between methods doesn't show that they're right.", "quantities": [{"quantity": "the free-energy barrier at 25 °C, in kJ/mol, as the largest rise from the separate reactants, their complex or an intermediate", "methods_and_checks": ["Each cluster is a free molecule, whose name gives the bond that breaks after a dash, or as atoms 1 and 2 of its SMILES, and one step's rate isn't a film's etch rate. The functionals' values are def2-TZVPD single points by PySCF 2.15.1, in SMD water unless another continuum is named, on B3LYP-D4's structures, which a learned potential proposed, and with B3LYP-D4's vibrations. Any CCSD(T) is Psi4 1.11's DLPNO, with MP2's correction to the basis limit and ωB97M-V's solvation. The separate reactants are the cluster alone, and the etchant with its waters, each at 1 mol/L but for water, which is pure. Every method's barrier is along the path whose top is the lowest found by ωB97M-V, though it may start from a minimum beside that path, and every method's highest free energy is on that same path, which needn't be the lowest by the other methods. These calculations missed their check against measurements. ωB97M-V's barriers are 13 kJ/mol (17%) off on average for molecules in water, and order 49 of 53 clearly different pairs rightly, but its differences are about as far off as the measured ones are large. Against films' etch rates it's 27 kJ/mol (30%) off for Si, Ge and their compounds, and 44 (54%) too low for metals' oxides. It orders only 24 of 35 clear pairs of films rightly, and wrongly makes nitride faster than silica in dilute HF, and Ge slower than Si in H₂O₂.", {"for": ["OH⁻", "H₃O⁺ (hydrolysis)", "water, helped by H₃PO₄"], "about": "Water's own path also runs in such a bath, so a barrier above water's doesn't mean that this etchant slows the step."}], "members": [{"member": "water", "note": "Direct.", "ωB97M-V": 158.0, "PBE0-D3(BJ)": 161.5, "r²SCAN-D4": 147.1, "LC-ωPBE-D3(BJ)": 171.0, "CCSD(T)": 159.4, "ωB97M-V in C-PCM": 163.2}, {"member": "OH⁻", "note": "Direct. Its record lists a doubt.", "ωB97M-V": 190.5, "PBE0-D3(BJ)": 198.0, "r²SCAN-D4": 179.6, "LC-ωPBE-D3(BJ)": 210.3, "CCSD(T)": 194.4, "ωB97M-V in C-PCM": 201.7}, {"member": "H₃O⁺ (hydrolysis)", "note": "Direct.", "ωB97M-V": 100.4, "PBE0-D3(BJ)": 108.8, "r²SCAN-D4": 99.9, "LC-ωPBE-D3(BJ)": 117.5, "CCSD(T)": 95.0, "ωB97M-V in C-PCM": 86.1}, {"member": "water, helped by H₃PO₄", "note": "Direct.", "ωB97M-V": 121.3, "PBE0-D3(BJ)": 130.5, "r²SCAN-D4": 118.4, "LC-ωPBE-D3(BJ)": 138.1, "ωB97M-V in C-PCM": 125.9}], "agreement": {"margin": 4.0, "all methods": {"on_each_member's_sign": {"agree": 4, "disagree": 0}, "on_each_pair's_order": {"agree": 6, "disagree": 0}}, "PBE0-D3(BJ) against ωB97M-V": {"on_each_member's_sign": {"agree": 4, "disagree": 0}, "on_each_pair's_order": {"agree": 6, "disagree": 0}, "mean_difference": 7.15, "mean_absolute_difference_as_percent_of_the_mean_size": 5.0, "mean_absolute_difference_in_changes_between_members_as_percent_of_their_mean_size": 5.9}, "r²SCAN-D4 against ωB97M-V": {"on_each_member's_sign": {"agree": 4, "disagree": 0}, "on_each_pair's_order": {"agree": 6, "disagree": 0}, "mean_difference": -6.3, "mean_absolute_difference_as_percent_of_the_mean_size": 4.4, "mean_absolute_difference_in_changes_between_members_as_percent_of_their_mean_size": 12.8}, "LC-ωPBE-D3(BJ) against ωB97M-V": {"on_each_member's_sign": {"agree": 4, "disagree": 0}, "on_each_pair's_order": {"agree": 6, "disagree": 0}, "mean_difference": 16.7, "mean_absolute_difference_as_percent_of_the_mean_size": 11.7, "mean_absolute_difference_in_changes_between_members_as_percent_of_their_mean_size": 6.7}, "ωB97M-V in C-PCM against ωB97M-V": {"on_each_member's_sign": {"agree": 4, "disagree": 0}, "on_each_pair's_order": {"agree": 6, "disagree": 0}, "mean_difference": 1.67, "mean_absolute_difference_as_percent_of_the_mean_size": 6.2, "mean_absolute_difference_in_changes_between_members_as_percent_of_their_mean_size": 25.1}, "CCSD(T) against ωB97M-V": {"on_each_member's_sign": {"agree": 3, "disagree": 0}, "on_each_pair's_order": {"agree": 3, "disagree": 0}, "mean_difference": -0.0333, "mean_absolute_difference_as_percent_of_the_mean_size": 2.4, "mean_absolute_difference_in_changes_between_members_as_percent_of_their_mean_size": 10.3}}}, {"quantity": "the path's highest free energy above the separate reactants at 25 °C, in kJ/mol", "methods_and_checks": ["Each cluster is a free molecule, whose name gives the bond that breaks after a dash, or as atoms 1 and 2 of its SMILES, and one step's rate isn't a film's etch rate. The functionals' values are def2-TZVPD single points by PySCF 2.15.1, in SMD water unless another continuum is named, on B3LYP-D4's structures, which a learned potential proposed, and with B3LYP-D4's vibrations. Any CCSD(T) is Psi4 1.11's DLPNO, with MP2's correction to the basis limit and ωB97M-V's solvation. The separate reactants are the cluster alone, and the etchant with its waters, each at 1 mol/L but for water, which is pure. Every method's barrier is along the path whose top is the lowest found by ωB97M-V, though it may start from a minimum beside that path, and every method's highest free energy is on that same path, which needn't be the lowest by the other methods. These calculations missed their check against measurements. ωB97M-V's barriers are 13 kJ/mol (17%) off on average for molecules in water, and order 49 of 53 clearly different pairs rightly, but its differences are about as far off as the measured ones are large. Against films' etch rates it's 27 kJ/mol (30%) off for Si, Ge and their compounds, and 44 (54%) too low for metals' oxides. It orders only 24 of 35 clear pairs of films rightly, and wrongly makes nitride faster than silica in dilute HF, and Ge slower than Si in H₂O₂.", {"for": ["OH⁻", "H₃O⁺ (hydrolysis)", "water, helped by H₃PO₄"], "about": "Water's own path also runs in such a bath, so a barrier above water's doesn't mean that this etchant slows the step."}], "members": [{"member": "water", "ωB97M-V": 158.0, "PBE0-D3(BJ)": 161.5, "r²SCAN-D4": 147.1, "LC-ωPBE-D3(BJ)": 171.0, "CCSD(T)": 159.4, "ωB97M-V in C-PCM": 163.2}, {"member": "OH⁻", "ωB97M-V": 190.5, "PBE0-D3(BJ)": 198.0, "r²SCAN-D4": 179.6, "LC-ωPBE-D3(BJ)": 210.3, "CCSD(T)": 194.4, "ωB97M-V in C-PCM": 201.7}, {"member": "H₃O⁺ (hydrolysis)", "ωB97M-V": 100.4, "PBE0-D3(BJ)": 108.8, "r²SCAN-D4": 99.9, "LC-ωPBE-D3(BJ)": 117.5, "CCSD(T)": 95.0, "ωB97M-V in C-PCM": 86.1}, {"member": "water, helped by H₃PO₄", "ωB97M-V": 121.3, "PBE0-D3(BJ)": 130.5, "r²SCAN-D4": 118.4, "LC-ωPBE-D3(BJ)": 138.1, "ωB97M-V in C-PCM": 125.9}], "agreement": {"margin": 4.0, "all methods": {"on_each_member's_sign": {"agree": 4, "disagree": 0}, "on_each_pair's_order": {"agree": 6, "disagree": 0}}, "PBE0-D3(BJ) against ωB97M-V": {"on_each_member's_sign": {"agree": 4, "disagree": 0}, "on_each_pair's_order": {"agree": 6, "disagree": 0}, "mean_difference": 7.15, "mean_absolute_difference_as_percent_of_the_mean_size": 5.0, "mean_absolute_difference_in_changes_between_members_as_percent_of_their_mean_size": 5.9}, "r²SCAN-D4 against ωB97M-V": {"on_each_member's_sign": {"agree": 4, "disagree": 0}, "on_each_pair's_order": {"agree": 6, "disagree": 0}, "mean_difference": -6.3, "mean_absolute_difference_as_percent_of_the_mean_size": 4.4, "mean_absolute_difference_in_changes_between_members_as_percent_of_their_mean_size": 12.8}, "LC-ωPBE-D3(BJ) against ωB97M-V": {"on_each_member's_sign": {"agree": 4, "disagree": 0}, "on_each_pair's_order": {"agree": 6, "disagree": 0}, "mean_difference": 16.7, "mean_absolute_difference_as_percent_of_the_mean_size": 11.7, "mean_absolute_difference_in_changes_between_members_as_percent_of_their_mean_size": 6.7}, "ωB97M-V in C-PCM against ωB97M-V": {"on_each_member's_sign": {"agree": 4, "disagree": 0}, "on_each_pair's_order": {"agree": 6, "disagree": 0}, "mean_difference": 1.67, "mean_absolute_difference_as_percent_of_the_mean_size": 6.2, "mean_absolute_difference_in_changes_between_members_as_percent_of_their_mean_size": 25.1}, "CCSD(T) against ωB97M-V": {"on_each_member's_sign": {"agree": 3, "disagree": 0}, "on_each_pair's_order": {"agree": 3, "disagree": 0}, "mean_difference": -0.0333, "mean_absolute_difference_as_percent_of_the_mean_size": 2.4, "mean_absolute_difference_in_changes_between_members_as_percent_of_their_mean_size": 10.3}}}]}